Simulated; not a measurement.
{"property": "segregation of a dopant, solute or vacancy to a planar fault", "host": "Ag", "host_structure": "fcc", "fault": "top of the slip by 1/6[1 1 -2] on (1 1 1)", "guest": "Si on a site of Ag", "series": ["Guests on sites of Ag at the top of the slip by 1/6[1 1 -2] on (1 1 1) in fcc Ag"], "definition": "A segregation energy is that of the cell with the guest at a site, less that with it at the reference, 10.7 Å from the fault's middle. A negative one means that the fault binds the guest. The crystal has slipped by 0.52 of the vector, where its energy is highest, so a negative one lowers the barrier to slip.", "method": "r²SCAN, with plane waves and PAW, in a fixed periodic cell of 108 sites, in which the faults lie 21 Å apart and the guest 10.1 Å from its images. The learned potential PET-MAD, which knows no charge, relaxed 15 starts, with the guest or its neighbours pushed off each site. r²SCAN relaxed every atom, from each ideal site, keeping each start's symmetry, with each atomic plane's centre held sideways. The plane waves faded out smoothly about a cutoff of 420 eV, with Gaussian smearing of 0.2 eV, and energies are taken to zero width. It was relaxed on 4×4×1 k-points, and its energy is on 6×6×2. The DFT code's search for lower electronic states ran on each final structure, on the coarser mesh, and included magnetic ones. PBEsol and RPBE repeated the main sites as single points on r²SCAN's structures, at 330 and 330 eV. The structures were scaled by 0.988 for PBEsol and 1.026 for RPBE, which brings the pure host to that functional's own volume. There is no spin–orbit coupling, and no vibration or temperature. Neighbours are listed out to 3.54 Å, or to 1.22 times the nearest one's distance if that is more.", "known_errors": "These segregation energies haven't been checked against measurements. Wider or longer cells, or denser k-meshes, moved the energies of ten substitutional solutes in nonmagnetic elemental metals by 0.005 eV (5%) on average, and at most by 0.02. Larger cells weren't tried in compounds. A search with three times the starts and no symmetry changed one of 13 cases drawn at random, none of them an interstitial, by over 0.01 eV. That was Ni in TiN, by 0.06, which can leave its site in several directions. A metal's expansion is an estimate, corrected by the finer mesh's stress and a guessed stiffness, and can differ by 0.05 Å from its relaxed structure's.", "segregation_energy_on_the_site_nearest_the_fault's_middle_eV": {"r2SCAN": -0.039, "PBEsol": -0.058, "RPBE": -0.034}, "agreement": "The methods agree on the sign. They span 0.024, or 55% of their mean size.", "sites": [{"height_ang": -1.22, "segregation_energy_eV": {"r2SCAN": -0.039, "PBEsol": -0.058, "RPBE": -0.034}, "r2SCAN": {"without_the_guest": {"neighbours_ang": "2 Ag at 2.839, 9 Ag at 2.904, 1 Ag at 3.479, 1 Ag at 3.527", "bader_charge_e": 0.0}, "neighbours_ang": "2 Ag at 2.782, 1 Ag at 2.816, 2 Ag at 2.842, 2 Ag at 2.851, 2 Ag at 2.870, 2 Ag at 2.897", "move_off_the_site_ang": 0.05, "bader_charge_e": 0.0, "segregation_on_the_coarser_mesh_eV": -0.048}}, {"height_ang": -3.59, "segregation_energy_eV": {"r2SCAN": 0.004, "PBEsol": -0.007, "RPBE": 0.004}, "r2SCAN": {"without_the_guest": {"neighbours_ang": "12 Ag at 2.903", "bader_charge_e": 0.0}, "neighbours_ang": "12 Ag at 2.874", "move_off_the_site_ang": 0.0, "bader_charge_e": -0.01, "segregation_on_the_coarser_mesh_eV": 0.009}}, {"height_ang": -5.96, "segregation_energy_eV": {"r2SCAN": 0.004}, "r2SCAN": {"without_the_guest": {"neighbours_ang": "12 Ag at 2.903", "bader_charge_e": 0.0}, "neighbours_ang": "12 Ag at 2.874", "move_off_the_site_ang": 0.0, "bader_charge_e": -0.01, "segregation_on_the_coarser_mesh_eV": 0.014}}, {"height_ang": -8.33, "segregation_energy_eV": {"r2SCAN": 0.002}, "r2SCAN": {"without_the_guest": {"neighbours_ang": "12 Ag at 2.903", "bader_charge_e": 0.0}, "neighbours_ang": "12 Ag at 2.874", "move_off_the_site_ang": 0.0, "bader_charge_e": -0.01, "segregation_on_the_coarser_mesh_eV": 0.006}}, {"height_ang": -10.7, "role": "the reference", "stands_at_eV": 0.0, "r2SCAN": {"without_the_guest": {"neighbours_ang": "12 Ag at 2.903", "bader_charge_e": 0.0}, "neighbours_ang": "12 Ag at 2.874", "move_off_the_site_ang": 0.0, "bader_charge_e": -0.01}}], "change_in_the_fault's_energy_for_each_percent_of_those_sites_mJ_per_m2": {"about": "It's an estimate for dilute guests spread at random, with no segregation. One part sums the energies on the 6 atomic planes of Ag nearest the fault, and is uncertain by about 0.7, from the reference alone. The other is from the fault's own stress, as each per cent changes the lattice by −0.051%, taken as alike along all axes.", "r2SCAN": -1.7, "its_parts": {"from_the_sites": -1.4, "from_the_lattice": -0.4}}, "relaxation_volume_at_the_reference_from_the_cell's_pressure_r2SCAN_ang3": -2.6, "clean_fault_r2SCAN": {"energy_mJ_per_m2": 103, "expansion_along_the_normal_ang": 0.07, "volume_for_each_site_ang3": 17.36}, "perfect_crystal_r2SCAN": {"space_group": "Fm-3m (225)", "unstrained_cell_to_which_the_indices_refer": {"a_ang": 4.105, "b_ang": 4.105, "c_ang": 4.105, "alpha": 90.0, "beta": 90.0, "gamma": 90.0}, "bulk_modulus_at_fixed_shape_and_sites_GPa": 103}, "structures_r2SCAN": {"about": "The atoms are those nearest the guest, in Å from it, with z along the fault's normal.", "cell_ang": [[8.708, -5.028, 0.0], [0.0, 10.055, 0.0], [0.755, 0.436, 21.407]], "at_a_height_of_-1.22_ang": ["Si 0.000 0.000 0.000", "Ag 0.746 -1.200 2.397", "Ag -0.666 1.246 2.397", "Ag -1.424 -0.822 -2.286", "Ag 1.451 -0.821 -2.302", "Ag 0.014 1.668 -2.302", "Ag -1.415 -2.474 0.069", "Ag -2.850 0.011 0.069", "Ag 1.438 2.482 0.071", "Ag 2.869 0.004 0.071", "Ag 1.456 -2.504 0.024", "Ag -1.441 2.513 0.024", "Ag -2.172 -1.254 2.532", "Ag 2.253 1.301 2.531", "Ag 0.006 -3.366 -2.336", "Ag -2.912 1.688 -2.336", "Ag 2.929 1.691 -2.317", "Ag -0.694 -3.754 2.493", "Ag -3.598 1.276 2.493", "Ag 3.674 -1.234 2.497", "Ag 0.768 3.799 2.497", "Ag -0.681 -0.393 4.838", "Ag 0.010 -1.667 -4.684", "Ag -1.438 0.842 -4.684", "Ag 1.464 0.845 -4.684", "Ag -4.335 -0.827 -2.309", "Ag -2.884 -3.340 -2.309", "Ag 2.205 -3.729 2.479", "Ag -2.127 3.774 2.479", "Ag 2.904 -3.351 -2.321"], "at_the_reference": ["Si 0.000 0.000 0.000", "Ag 1.435 0.828 2.348", "Ag -1.435 -0.828 -2.348", "Ag -0.001 -1.658 2.347", "Ag 1.436 -0.828 -2.347", "Ag 1.437 -2.489 0.000", "Ag -1.436 0.828 2.347", "Ag 0.001 1.658 -2.347", "Ag -1.437 2.489 0.000", "Ag 1.437 2.489 0.001", "Ag 2.875 0.000 0.001", "Ag -1.437 -2.489 -0.001", "Ag -2.875 0.000 -0.001", "Ag 2.916 1.684 -2.381", "Ag -2.916 -1.684 2.381", "Ag 0.000 -3.367 -2.381", "Ag 2.916 -1.684 2.381", "Ag -2.916 1.684 -2.381", "Ag 0.000 3.367 2.381", "Ag 2.895 3.348 2.366", "Ag -4.347 -0.833 -2.366", "Ag 4.347 0.833 2.366", "Ag -2.895 -3.348 -2.366", "Ag 1.454 -4.181 2.365", "Ag 2.894 -3.349 -2.365", "Ag -2.894 3.349 2.365", "Ag -1.454 4.181 -2.365", "Ag 1.450 0.837 -4.735", "Ag -1.450 -0.837 4.735", "Ag 1.449 -0.837 4.736"]}, "run_times": ["r²SCAN relaxation of the perfect crystal, in the DFT code (1 atoms): 11 s on 8 vCPUs (AMD EPYC).", "r²SCAN single points of the perfect crystal, in the DFT code (9 atoms): 43 s on 8 vCPUs (AMD EPYC).", "r²SCAN relaxations and single points along a slip, in the DFT code, 2 runs (9 atoms): 97 to 761 s each on 16 vCPUs (AMD EPYC).", "a search of a guest's sites and forms on the learned potential PET-MAD (108 atoms): 46 s on 16 vCPUs (AMD EPYC).", "r²SCAN runs of the wide cell without a guest, in the DFT code, 2 runs (108 atoms): 77 to 490 s each on 16 vCPUs (AMD EPYC, Intel Xeon 6975P-C).", "r²SCAN relaxation and single point of a guest at one site, in the DFT code, 5 runs (108 atoms): 1,341 to 2,935 s each on 16 vCPUs (AMD EPYC 9755, Intel Xeon, Intel Xeon 6975P-C).", "PBEsol search for the perfect crystal's volume, in the DFT code (1 atoms): 5 s on 8 vCPUs (AMD EPYC).", "PBEsol single points on r²SCAN's structures, in the DFT code, 3 runs (108 atoms): 416 to 539 s each on 16 vCPUs (Intel Xeon, Intel Xeon 6975P-C).", "RPBE search for the perfect crystal's volume, in the DFT code (1 atoms): 6 s on 8 vCPUs (AMD EPYC).", "RPBE single points on r²SCAN's structures, in the DFT code, 3 runs (108 atoms): 411 to 530 s each on 16 vCPUs (AMD EPYC 9755, Intel Xeon, Intel Xeon 6975P-C)."]}